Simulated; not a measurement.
{"formula": "RaInP", "space_group": "Pnma", "property": "Bader charges", "method": {"name": "r²SCAN+rVV10, with Bader's analysis of the density", "program": "our DFT code", "known_error": "In our tests on over 100 crystals, our DFT code's and VASP's mean charges of an element differed by 0.01 e in the median, and by about 0.3 e at most, in perchlorates, where our DFT code's match a calculation with all the electrons."}, "notes": ["A Bader charge is not an oxidation state: in a salt it's usually smaller, and in an alloy it also counts how the atoms share the space.", "Our own script averages the atoms' charges, and gives any maximum of the density on a bond between two like atoms of a non-metal or metalloid to those atoms.", "Electrons between the atoms, as in an electride, count as an atom's unless the density has a maximum there.", "The values leave out spin–orbit coupling.", "The remaining notes are on the crystal's structure and ground state.", "Nearly all the compounds of Ra from which the hull is built are copies of like elements' compounds, so a missing competing phase is likelier than usual."], "caution": "The crystal's structure or ground state is in some doubt; see the notes after the results.", "values": {"mean_charges_e": {"Ra": 1.35, "In": 0.13, "P": -1.49}, "mean_basin_volumes_Å3": {"Ra": 32.3, "In": 28.0, "P": 34.9}}, "structure": {"cell": {"a": 7.787, "b": 5.135, "c": 9.525}, "sites": [["Ra", "4c", 0.1267, 0.25, 0.1584], ["In", "4c", 0.4932, 0.25, 0.921], ["P", "4c", 0.1643, 0.25, 0.8166]], "relaxed_in": "r²SCAN+rVV10", "starting_structure": "a guess, made by putting other elements into another crystal's structure, with its cell estimated from like compounds, by learned potentials and a fit to DFT's volumes"}, "ground_state": {"method": "r²SCAN+rVV10", "program": "our DFT code", "energy_above_hull_meV_per_atom": 0, "magnetic_order": "none"}, "notes_on_the_results": {"notes": ["The remaining notes are on the crystal's structure and ground state.", "The ground state's bands, in r²SCAN+rVV10, touch or overlap only slightly, and that functional can close a real gap."]}, "run_times": {"this_property": ["Our DFT code, r²SCAN+rVV10 single point with Bader charges (12 atoms, 240 k-points): 26 s on 16 vCPUs (Intel Xeon)."]}}